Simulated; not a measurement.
{"formula": "Rb2B2S5", "space_group": "Pnma", "property": "effective masses", "method": {"name": "r²SCAN+rVV10 without spin–orbit coupling or phonons, as the bare bands' conductivity masses, averaged over each edge's carriers at 300 K", "program": "The DFT code and BoltzTraP2 26.3.1", "known_error": "We have no test on bands as narrow as its holes', whose masses depend strongly on the functional, and whose real carriers often hop as small polarons, while in our tests the electrons' masses of 12 semiconductors were 8% off HSE06's."}, "notes": ["A carrier's mass is the harmonic mean over directions.", "The distance to the next band is the least at one k-point, among the states within 0.1 eV of the edge.", "Coordinates of k are in the reciprocal axes of the conventional cell.", "The remaining notes are on the crystal's structure and ground state.", "The gap in r²SCAN+rVV10 is typically 20 to 30% too narrow, by our tests."], "structure": {"cell": {"a": 13.14, "b": 8.532, "c": 8.579}, "sites": [["Rb", "8d", 0.1698, 0.0079, 0.0638], ["B", "4c", -0.0029, 0.25, 0.3186], ["B", "4c", 0.0995, 0.25, 0.6173], ["S", "4c", 0.1251, 0.25, 0.4061], ["S", "4c", 0.1944, 0.25, 0.7617], ["S", "4c", 0.3917, 0.25, 0.0432], ["S", "4c", 0.4655, 0.25, 0.8268], ["S", "4c", 0.4727, 0.25, 0.3826]], "relaxed_in": "r²SCAN+rVV10", "starting_structure": "a guess, made by putting other elements into another crystal's structure, and relaxing or resizing it with learned potentials"}, "values": {"electron_mass_mₑ": 1.9, "electron_masses_by_direction_mₑ": {"along c": 0.86, "along a": 2.8, "along b": 36}, "electron_density_of_states_mass_mₑ": 4.3, "effective_density_of_conduction_states_at_300_K_per_cm3": 2.2e+20, "conduction_bottom_at": "near k = (0, 0, 0.47)", "distance_to_the_next_conduction_band_eV": 0.0, "hole_mass_mₑ": 3.7, "hole_masses_by_direction_mₑ": {"along c": 2.1, "along a": 3.4, "along b": 25}, "hole_density_of_states_mass_mₑ": 7.3, "effective_density_of_valence_states_at_300_K_per_cm3": 4.9e+20, "valence_top_at": "near k = (0, 0, 0.47)", "distance_to_the_next_valence_band_eV": 0.0}, "ground_state": {"method": "r²SCAN+rVV10", "program": "dft", "energy_above_hull_meV_per_atom": 14, "magnetic_order": "none"}, "notes_on_the_results": {"notes": ["Two bands meet at the conduction bottom, to within 5 meV.", "The remaining notes are on the crystal's structure and ground state.", "An estimate puts this formula's other structure higher. It rests on a stored DFT result in the DFT code's r²SCAN, shifted by a fit to the scale of the DFT code's r²SCAN+rVV10. Only the shift depends on a structure that a learned potential relaxed."]}, "run_times": {"this_property": ["r²SCAN+rVV10 single point with band energies, 6 runs (36 atoms, 18 k-points): from 6 s (bands at 2 k-points) to 55 s (bands at 320 k-points) on 16 vCPUs (AMD EPYC), summing to 3.1 min.", "BoltzTraP2, band interpolation and Boltzmann transport (36 atoms, 17 bands, 344 irreducible k-points): 4 s on 4 vCPUs (Intel Xeon).", "Together these used 50 vCPU-minutes."]}}